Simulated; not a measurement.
{"material": "Fm-3m GeTe(100) on F-43m AlAs(110)", "family": "junctions of semiconductors and insulators", "design": {"substrate": "AlAs", "film": "GeTe Fm-3m", "fit": 1}, "method": "One abrupt interface between two stoichiometric slabs in vacuum, at 0 K, with the film strained to the substrate. Indices are on the axes of each space group's standard setting. Each crystal was relaxed beforehand in r²SCAN+rVV10 in VASP. The learned potential PET-MAD ranked its faces and endings, and with D3 chose the arrangement, and but for magnetic metals and some other magnets set the film's thinning and inner displacements and each slab's far face, which DFT holds as they are. r²SCAN+rVV10 in our DFT code (PAW, 480 eV, dipole correction) relaxed up to 6 Å on each side of the interface, and the same atoms of each slab alone, for up to three pairs of endings. The values are those of the pair with the highest work of separation less the cost of its two cuts, which is the potential's less what the bare slabs gain in DFT. Band edges are those of the unstrained bulk crystals in HSE06, plus any spin–orbit shift from r²SCAN in VASP, lined up by the atoms' potentials in each slab's middle, and followed to the interface along any field there.", "check_against_measurements": {"summary": "The valence offsets were compared with published measurements on 103 pairs, whatever face was measured, and the conduction offsets on 40, many of them derived from measured gaps. They were 0.91 and 0.93 eV off (root mean square). Half of the valence offsets were within 0.38 eV, but 19 missed by over 1 eV, and the worst by 3.9 eV. Sorted afterwards, those with a face that is said to be made neutral by a partly filled plane, or with a warning of a field, did no better than predicting no change, and those with a gap of over 6 eV were about 1.2 eV off. The work and the dipole are unchecked. About a fifth of the library was added after this comparison: most of its magnets, ordered alloys and semimetals, every crystal of over 24 atoms, and those with Pr, Nd or a noble gas.", "properties": {"valence offset": {"bar": "missed, with a mean error in a change of 0.92 eV, against a bar of 0.35 and 1.76 for predicting no change", "least_change_taken_as_resolved": "0.95 eV"}, "conduction offset": {"bar": "missed, with a mean error in a change of 0.70 eV, against a bar of 0.35 and 1.42 for predicting no change", "least_change_taken_as_resolved": "0.95 eV"}}}, "known_limit": "Our DFT code often warns that a k-mesh, which is shifted off Γ, lacks the crystal's symmetry. For 107 bulk crystals with that warning, the HSE06 gaps were within 0.1 eV of VASP's. Its effect on the slabs is untested.", "warnings": ["Spin–orbit coupling may close or invert GeTe's gap, which these edges don't allow for, so they may be out by a few tenths of an eV.", "Nothing tests how far the two crystals would react in time, or whether this interface could be grown. Other faces, endings or oxygen contents can give very different values."], "caution": "Some of these results are doubtful; see the notes after them.", "substrate": {"formula": "AlAs", "space_group": "F-43m", "lattice_lengths_A": [5.667, 5.667, 5.667], "face": "(110)", "cells_in_the_ending": 1, "outer_planes_before_relaxing": "AlAs, AlAs at 2.0 Å", "on_the_relaxed_bare_face": "each element's outermost atom lies at a depth of 0.0 Å for As and 0.7 Å for Al", "hse06_gap_eV": 1.98, "r2scan_rvv10_gap_without_spin_orbit_coupling_eV": 1.76, "spin_orbit_coupling_included": true, "bare_ionisation_energy_eV": 5.74, "bare_electron_affinity_eV": 3.76}, "film": {"formula": "GeTe", "space_group": "Fm-3m", "lattice_lengths_A": [5.945, 5.945, 5.945], "face": "(100)", "cells_in_the_ending": 1, "outer_planes_before_relaxing": "GeTe, GeTe at 3.0 Å", "on_the_relaxed_bare_face": "each element's outermost atom lies at a depth of 0.0 Å for Te and 0.2 Å for Ge", "note": "The lattice lengths are the unstrained crystal's, and the bare levels the strained film's.", "hse06_gap_eV": 0.28, "r2scan_rvv10_gap_without_spin_orbit_coupling_eV": 0.12, "spin_orbit_coupling_included": true, "bare_ionisation_energy_eV": 4.27, "bare_electron_affinity_eV": 3.99}, "fit": "4 cells of GeTe(100) on 3 of AlAs(110), with [001] along [001], in 68.1 Å² and 118 atoms; the film is strained by +1.1% and −4.7% in the plane and +0.1% along its normal", "values": {"valence_offset_eV": 0.54, "conduction_offset_eV": -1.15, "work_of_separation_J_per_m2": 0.69, "shortest_distance_across_A": 2.53, "interface_dipole_eV": -0.92, "alignment": "straddling (type I), with the lower conduction edge in GeTe and the higher valence edge in GeTe"}, "standard_errors": {}, "definitions": {"valence_offset_eV": "The film's valence edge less the substrate's.", "conduction_offset_eV": "The film's conduction edge less the substrate's.", "work_of_separation_J_per_m2": "The energy to part the interface into two relaxed slabs, with the film still strained.", "shortest_distance_across_A": "The shortest distance between an atom of the substrate and one of the film.", "interface_dipole_eV": "How far joining raises the film's levels against the substrate's, from where a common vacuum level puts them."}, "search": ["the learned potential PET-MAD, with D3's dispersion, relaxed 32 placings, and has a work of separation of 0.59 J/m² for this one", "AlAs ends, before relaxing and in one cell of its face, in AlAs, AlAs at 2.0 Å", "GeTe ends, before relaxing and in one cell of its face, in GeTe, GeTe at 3.0 Å"], "other_endings": [], "bonding": "shortest distance across 2.53 Å (Ge–As, the film's atom first); contacts within 1.17 times their covalent radii and 0.7 Å of both atoms' shortest: Ge–As 2.9 per nm² at 2.53–2.59 Å, Ge–Al 2.9 per nm² at 2.59–2.61 Å, Te–Al 1.5 per nm² at 2.75 Å", "structure": {"cell_A": [[0.0, 5.667, 0.0], [-12.022, 0.0, 0.0], [0.0, 0.0, 53.76]], "symbols": "Al As Al As Al As Al As Al As Al As Al As Al As Al As Al As Al As Al As Al As Al As Al As Al As Al As Al As Al As Al As Al As Al As Al As Al As Al As Al As Al As Ge Te Ge Te Ge Te Ge Te Ge Te Ge Te Ge Te Ge Te Ge Te Ge Te Ge Te Ge Te Ge Te Ge Te Ge Te Ge Te Ge Te Ge Te Ge Te Ge Te Ge Te Ge Te Ge Te Ge Te Ge Te Ge Te Ge Te Ge Te Ge Te Ge Te Ge Te Ge Te", "substrate_atoms": 54, "positions_from_the_learned_potential_A": [[-8.02, 5.24, 7.47], [-6.01, 4.08, 6.79], [-6.01, 2.85, 8.92], [-8.02, 1.43, 9.03], [-8.01, 5.65, 11.03], [-6.01, 4.22, 10.99], [-6.01, 2.83, 13.01], [-8.01, 1.42, 13.01], [-8.01, 0.0, 15.02], [-6.01, 4.25, 15.02], [-6.01, 2.83, 17.02], [-8.01, 1.42, 17.02], [-8.04, 0.02, 19.03], [-6.03, 4.28, 18.98], [-6.02, 2.89, 20.97], [-8.01, 1.45, 21.04], [-7.85, 5.63, 22.97], [-5.94, 4.11, 23.03], [-4.01, 5.24, 7.47], [-2.01, 4.08, 6.79], [-2.0, 2.85, 8.92], [-4.01, 1.43, 9.03], [-4.01, 5.65, 11.03], [-2.0, 4.22, 10.99], [-2.0, 2.83, 13.01], [-4.01, 1.42, 13.01], [-4.01, 0.0, 15.02], [-2.0, 4.25, 15.02], [-2.0, 2.83, 17.02], [-4.01, 1.42, 17.02], [-4.01, 5.64, 18.99], [-1.98, 4.26, 19.0], [-2.0, 2.75, 20.94], [-4.04, 1.45, 20.93], [-4.06, 5.61, 22.83], [-2.08, 4.2, 22.85], [-0.0, 5.24, 7.47], [-10.02, 4.08, 6.79], [-10.02, 2.85, 8.92], [-0.0, 1.43, 9.03], [-12.02, 5.65, 11.03], [-10.02, 4.22, 10.99], [-10.02, 2.83, 13.01], [0.0, 1.42, 13.01], [0.0, 0.0, 15.02], [-10.02, 4.25, 15.02], [-10.02, 2.83, 17.02], [-12.02, 1.42, 17.02], [-11.99, 5.66, 19.03], [-10.01, 4.22, 19.07], [-10.01, 2.84, 21.15], [-12.0, 1.38, 21.08], [-0.07, 5.62, 23.09], [-9.97, 4.31, 23.15], [-3.92, 0.8, 46.74], [-3.63, 3.65, 46.97], [-3.85, 3.64, 44.08], [-3.67, 0.82, 43.97], [-3.76, 0.81, 40.98], [-3.76, 3.64, 40.98], [-3.76, 3.64, 38.01], [-3.76, 0.81, 38.01], [-3.76, 0.81, 35.03], [-3.76, 3.64, 35.03], [-3.76, 3.64, 32.05], [-3.76, 0.81, 32.05], [-4.0, 0.81, 29.23], [-3.77, 3.64, 29.05], [-3.16, 3.61, 25.06], [-3.67, 0.86, 25.34], [-9.93, 0.8, 46.74], [-9.64, 3.65, 46.97], [-9.86, 3.64, 44.08], [-9.68, 0.82, 43.97], [-9.77, 0.81, 40.98], [-9.77, 3.64, 40.98], [-9.77, 3.64, 38.01], [-9.77, 0.81, 38.01], [-9.77, 0.81, 35.03], [-9.77, 3.64, 35.03], [-9.77, 3.64, 32.05], [-9.77, 0.81, 32.05], [-9.99, 0.83, 29.03], [-9.78, 3.65, 29.17], [-9.73, 3.7, 25.65], [-9.89, 0.84, 26.21], [-6.92, 3.63, 46.74], [-6.63, 0.81, 46.97], [-6.86, 0.81, 44.08], [-6.67, 3.65, 43.97], [-6.77, 3.64, 40.98], [-6.77, 0.81, 40.98], [-6.77, 0.81, 38.01], [-6.77, 3.64, 38.01], [-6.77, 3.64, 35.03], [-6.77, 0.81, 35.03], [-6.77, 0.81, 32.05], [-6.77, 3.64, 32.05], [-7.06, 3.64, 28.83], [-6.76, 0.81, 29.16], [-7.3, 0.82, 25.39], [-6.87, 3.64, 26.1], [-0.91, 3.63, 46.74], [-0.62, 0.81, 46.97], [-0.84, 0.81, 44.08], [-0.66, 3.65, 43.97], [-0.76, 3.64, 40.98], [-0.76, 0.81, 40.98], [-0.76, 0.81, 38.01], [-0.76, 3.64, 38.01], [-0.76, 3.64, 35.03], [-0.76, 0.81, 35.03], [-0.76, 0.81, 32.05], [-0.76, 3.64, 32.05], [-1.04, 3.63, 28.98], [-0.72, 0.81, 29.15], [-0.75, 0.79, 25.45], [-0.68, 3.62, 26.19]], "relaxed_positions_A": [[-8.02, 5.24, 7.47], [-6.01, 4.08, 6.79], [-6.01, 2.85, 8.92], [-8.02, 1.43, 9.03], [-8.01, 5.65, 11.03], [-6.01, 4.22, 10.99], [-6.01, 2.83, 13.01], [-8.01, 1.42, 13.01], [-8.01, 0.0, 15.02], [-6.01, 4.25, 15.02], [-6.01, 2.83, 17.02], [-8.01, 1.42, 17.02], [-8.04, 0.02, 19.04], [-6.03, 4.28, 18.98], [-6.02, 2.9, 20.98], [-7.99, 1.45, 21.04], [-7.82, 5.64, 22.99], [-5.93, 4.1, 23.06], [-4.01, 5.24, 7.47], [-2.01, 4.08, 6.79], [-2.0, 2.85, 8.92], [-4.01, 1.43, 9.03], [-4.01, 5.65, 11.03], [-2.0, 4.22, 10.99], [-2.0, 2.83, 13.01], [-4.01, 1.42, 13.01], [-4.01, 0.0, 15.02], [-2.0, 4.25, 15.02], [-2.0, 2.83, 17.02], [-4.01, 1.42, 17.02], [-4.01, 5.64, 18.99], [-1.98, 4.26, 19.01], [-1.99, 2.76, 20.94], [-4.04, 1.46, 20.92], [-4.06, 5.61, 22.79], [-2.06, 4.22, 22.86], [-0.0, 5.24, 7.47], [-10.02, 4.08, 6.79], [-10.02, 2.85, 8.92], [-0.0, 1.43, 9.03], [-12.02, 5.65, 11.03], [-10.02, 4.22, 10.99], [-10.02, 2.83, 13.01], [0.0, 1.42, 13.01], [0.0, 0.0, 15.02], [-10.02, 4.25, 15.02], [-10.02, 2.83, 17.02], [-12.02, 1.42, 17.02], [-11.98, 5.66, 19.04], [-10.01, 4.22, 19.08], [-10.0, 2.84, 21.15], [-11.99, 1.39, 21.07], [-0.07, 5.67, 23.1], [-9.96, 4.34, 23.16], [-3.92, 0.77, 46.8], [-3.62, 3.62, 47.03], [-3.85, 3.61, 44.14], [-3.66, 0.79, 44.03], [-3.76, 0.78, 41.04], [-3.76, 3.61, 41.04], [-3.76, 3.61, 38.07], [-3.76, 0.78, 38.07], [-3.76, 0.78, 35.09], [-3.76, 3.61, 35.09], [-3.76, 3.61, 32.12], [-3.76, 0.78, 32.12], [-4.02, 0.78, 29.29], [-3.8, 3.61, 29.1], [-3.17, 3.65, 25.05], [-3.69, 0.88, 25.35], [-9.93, 0.77, 46.8], [-9.64, 3.62, 47.03], [-9.86, 3.61, 44.14], [-9.67, 0.79, 44.03], [-9.77, 0.78, 41.04], [-9.77, 3.61, 41.04], [-9.77, 3.61, 38.07], [-9.77, 0.78, 38.07], [-9.77, 0.78, 35.09], [-9.77, 3.61, 35.09], [-9.77, 3.61, 32.12], [-9.77, 0.78, 32.12], [-10.01, 0.8, 29.03], [-9.81, 3.62, 29.23], [-9.68, 3.73, 25.66], [-9.93, 0.84, 26.23], [-6.92, 3.6, 46.8], [-6.63, 0.78, 47.03], [-6.85, 0.78, 44.14], [-6.67, 3.62, 44.03], [-6.77, 3.61, 41.04], [-6.77, 0.78, 41.04], [-6.77, 0.78, 38.07], [-6.77, 3.61, 38.07], [-6.77, 3.61, 35.09], [-6.77, 0.78, 35.09], [-6.77, 0.78, 32.12], [-6.77, 3.61, 32.12], [-7.08, 3.62, 28.9], [-6.78, 0.78, 29.22], [-7.37, 0.84, 25.41], [-6.85, 3.66, 26.16], [-0.91, 3.6, 46.8], [-0.62, 0.78, 47.03], [-0.84, 0.78, 44.14], [-0.66, 3.62, 44.03], [-0.76, 3.61, 41.04], [-0.76, 0.78, 41.04], [-0.76, 0.78, 38.07], [-0.76, 3.61, 38.07], [-0.76, 3.61, 35.09], [-0.76, 0.78, 35.09], [-0.76, 0.78, 32.12], [-0.76, 3.61, 32.12], [-1.04, 3.59, 29.01], [-0.76, 0.77, 29.21], [-0.88, 0.83, 25.42], [-0.72, 3.58, 26.25]], "largest_force_eV_per_A": 0.023}, "notes_on_the_results": {"warnings": ["The joined cell has next to no gap in r²SCAN, so the offsets depend on how the states there are filled.", "The joined cell has rearranged, moving an atom of Ge in GeTe by 1.3 Å, and another search could end elsewhere."]}, "run_times": ["structure search with the learned potential PET-MAD and D3 (118 atoms): 172 s on 16 vCPUs (AMD EPYC).", "r²SCAN+rVV10 potentials and edges of a bulk crystal in our DFT code, 2 runs (2 atoms): 3 to 4 s each on 16 vCPUs (AMD EPYC).", "HSE06 band edges of a bulk crystal in our DFT code, 2 runs (2 atoms): 5 to 6 s each on 16 vCPUs (AMD EPYC).", "r²SCAN+rVV10 relaxation of a slab in our DFT code, 3 runs (54 to 118 atoms): 48 to 369 s each on 16 vCPUs (AMD EPYC, Intel Xeon).", "r²SCAN+rVV10 single point of a slab in our DFT code, 3 runs (54 to 118 atoms): 18 to 122 s each on 16 vCPUs (AMD EPYC)."]}